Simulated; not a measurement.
{"formula": "K2Cd3O4", "space_group": "C2/c", "property": "band gap", "method": {"name": "HSE06, without phonons or spin–orbit coupling, but for the values that name the coupling", "program": "dft", "known_error": "In our tests on 31 oxides and halides of Zn, Cd, Ga, In, Ge, Sn or Sb, HSE06's gap was nearly always narrower than the measured one, by 0.55 eV on average."}, "structure": {"cell": {"a": 15.845, "b": 6.34, "c": 6.44, "beta": 106.19}, "sites": [["K", "8f", 0.1041, 0.0838, 0.4421], ["Cd", "4e", 0, 0.5429, 0.25], ["Cd", "8f", 0.1883, 0.3971, 0.095], ["O", "8f", 0.0518, 0.2908, 0.0621], ["O", "8f", 0.1978, 0.3094, 0.7674]], "relaxed_in": "r²SCAN", "starting_structure": "a guess, made by putting other elements into another crystal's structure, and relaxing or resizing it with learned potentials"}, "values": {"band_gap_eV": 2.09, "gap_type": "direct", "valence_top_at": "Γ", "conduction_bottom_at": "Γ", "least_direct_gap_eV": 2.09, "band_gap_with_spin_orbit_eV": 2.09}, "ground_state": {"method": "r²SCAN", "program": "dft", "energy_above_hull_meV_per_atom": 15, "band_gap_eV": 1.24, "magnetic_order": "none"}, "notes_on_the_results": {"notes": ["Spin–orbit coupling doesn't change the gap in r²SCAN on this structure, and so is taken not to change HSE06's."]}, "run_times": {"this_property": ["HSE06 single point with band energies (18 atoms, 60 k-points, bands at 5 k-points): 96 s on 16 vCPUs (Intel Xeon).", "r²SCAN+SOC single point with band energies (18 atoms, 32 k-points, with a search for the band edges over many further k-points): 29 s on 16 vCPUs (Intel Xeon).", "Together these used 33 vCPU-minutes.", "Of these, the runs added for a study of the band edges with spin–orbit coupling (methods run: r²SCAN+SOC) used 7.7 vCPU-minutes.", "A calculation may also rest on runs that weren't added for it."]}}